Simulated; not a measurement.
{"property": "energy of slip along a plane", "host": "Mo", "host_structure": "bcc", "slip": "slip by 1/2[1 -1 1] on (1 1 0)", "series": ["The slip by 1/2[1 -1 1] on (1 1 0) in bcc crystals", "Slip in bcc Mo"], "definition": "It's the generalised stacking-fault energy: the excess over the perfect crystal, for each unit of area, as the crystal above a plane slips on that below. Its highest value is the unstable fault energy, and isn't a dislocation's Peierls barrier. On the straight path the atoms and the cell relax only along the normal. Its second half mirrors its first. No atom relaxes along the vector, and the plane keeps its smallest cell, so a lower route may exist.", "method": "r²SCAN, with plane waves and PAW, in a leaning periodic cell of 10 atoms with no vacuum, and one slip plane in its 22 Å. The learned potential PET-MAD mapped 121 shifts, up to 1.0 Å to either side of the straight path. It found no route over 4% lower, and r²SCAN's top fell by under 2% when it was shaken and freed sideways. The plane waves faded out smoothly about a cutoff of 450 eV, with Gaussian smearing of 0.2 eV, and energies are taken to zero width. It was relaxed on 17×17×2 (generalised) k-points, and its energy is on 32×32×4 (generalised). The DFT code's search for lower electronic states ran on each final structure, and included magnetic ones. PBEsol, RPBE and LDA repeated the highest points as single points on r²SCAN's structures, at 300, 300 and 300 eV. The structures were scaled by 0.993 for PBEsol, 1.008 for RPBE and 0.988 for LDA, which brings the pure host to that functional's own volume. There is no spin–orbit coupling, and no vibration or temperature. Neighbours are listed out to 3.33 Å, or to 1.22 times the nearest one's distance if that is more.", "known_errors": "The energy of slip hasn't been checked against measurements. Cells half as long again moved six curves' tops by 0.3% on average. A search on a wider grid, with about four times the points, found no lower unbroken path for any of 20 curves drawn at random.", "geometry_r2SCAN": {"vector_in_the_printed_cells_ang": [0.91, -2.573, 0.0], "its_length_ang": 2.729, "gap_between_the_atomic_planes_ang": 2.228}, "straight_path": {"highest_energy_mJ_per_m2": {"r2SCAN": 1555, "PBEsol": 1489, "RPBE": 1373, "LDA": 1493}, "agreement": "The methods agree on the sign. They span 182, or 12% of their mean size.", "its_share_of_the_vector": 0.5, "steepest_slope_r2SCAN_GPa": 19.17, "curve_r2SCAN": {"share_of_the_vector": [0.1, 0.2, 0.3, 0.4, 0.5], "energy_mJ_per_m2": [233, 731, 1184, 1464, 1555], "restoring_stress_GPa": [15.49, 18.63, 13.67, 6.74, 0.0], "expansion_along_the_normal_ang": [0.03, 0.09, 0.14, 0.17, 0.18], "shortest_distance_across_the_plane_ang": ["Mo–Mo 2.68", "Mo–Mo 2.69", "Mo–Mo 2.72", "Mo–Mo 2.75", "Mo–Mo 2.79"]}, "at_the_highest_point_r2SCAN": {"on_the_coarser_mesh_mJ_per_m2": 1561, "nearest_inequivalent_atoms": [{"element": "Mo", "height_ang": -3.44, "neighbours_ang": "4 Mo at 2.723, 4 Mo at 2.729, 4 Mo at 3.146, 2 Mo at 3.151", "bader_charge_e": 0.0}, {"element": "Mo", "height_ang": -1.21, "neighbours_ang": "2 Mo at 2.723, 4 Mo at 2.729, 2 Mo at 2.787, 2 Mo at 3.145, 2 Mo at 3.151", "bader_charge_e": -0.01}], "cell_ang": [[2.729, 0.0, 0.0], [-0.91, 2.573, 0.0], [0.455, -1.286, 22.457]], "atoms_ang": ["Mo 0.910 1.286 1.025", "Mo 0.000 0.000 3.253", "Mo 0.910 1.286 5.483", "Mo 0.000 0.000 7.705", "Mo 0.910 1.286 9.925", "Mo -0.455 1.286 12.355", "Mo 1.364 0.000 14.575", "Mo -0.455 1.286 16.796", "Mo 1.364 0.000 19.026", "Mo -0.455 1.286 21.254"]}}, "perfect_crystal_r2SCAN": {"space_group": "Im-3m (229)", "unstrained_cell_to_which_the_indices_refer": {"a_ang": 3.151, "b_ang": 3.151, "c_ang": 3.151, "alpha": 90.0, "beta": 90.0, "gamma": 90.0}, "bulk_modulus_at_fixed_shape_and_sites_GPa": 272, "atoms": [{"element": "Mo", "neighbours_ang": "8 Mo at 2.729, 6 Mo at 3.151", "bader_charge_e": 0.0}]}, "run_times": ["r²SCAN relaxation of the perfect crystal, in the DFT code (1 atoms): 13 s on 8 vCPUs (AMD EPYC).", "a search of paths of slip on the learned potential PET-MAD (6 atoms): 33 s on 16 vCPUs (AMD EPYC).", "r²SCAN single points of the perfect crystal, in the DFT code (10 atoms): 82 s on 8 vCPUs (AMD EPYC).", "r²SCAN relaxations and single points along a slip, in the DFT code (10 atoms): 1,217 s on 16 vCPUs (AMD EPYC).", "r²SCAN relaxations and single points along a slip, in the DFT code, in which at least one calculation stopped for want of memory (10 atoms): 281 s on 16 vCPUs (AMD EPYC).", "PBEsol search for the perfect crystal's volume, in the DFT code (1 atoms): 5 s on 8 vCPUs (AMD EPYC).", "PBEsol single points on r²SCAN's structures, in the DFT code (10 atoms): 51 s on 16 vCPUs (AMD EPYC).", "RPBE search for the perfect crystal's volume, in the DFT code (1 atoms): 6 s on 8 vCPUs (AMD EPYC).", "RPBE single points on r²SCAN's structures, in the DFT code (10 atoms): 53 s on 16 vCPUs (AMD EPYC).", "LDA search for the perfect crystal's volume, in the DFT code (1 atoms): 5 s on 8 vCPUs (AMD EPYC).", "LDA single points on r²SCAN's structures, in the DFT code (10 atoms): 47 s on 16 vCPUs (AMD EPYC)."]}